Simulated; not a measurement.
{"formula": "LaCoPdAs2", "space_group": "P4/nmm", "property": "Bader charges", "method": {"name": "r²SCAN, with Bader's analysis of the density", "program": "our DFT code", "known_error": "In our tests on over 100 crystals, our DFT code's and VASP's mean charges of an element differed by 0.01 e in the median, and by about 0.3 e at most, in perchlorates, where our DFT code's match a calculation with all the electrons."}, "notes": ["A Bader charge is not an oxidation state: in a salt it's usually smaller, and in an alloy it also counts how the atoms share the space.", "Our own script averages the atoms' charges, and gives any maximum of the density on a bond between two like atoms of a non-metal or metalloid to those atoms.", "Electrons between the atoms, as in an electride, count as an atom's unless the density has a maximum there."], "structure": {"origin_choice": 2, "cell": {"a": 4.311, "c": 9.621}, "sites": [["La", "2c", 0.25, 0.25, 0.2575], ["Co", "2c", 0.25, 0.25, 0.6027], ["Pd", "2a", 0.75, 0.25, 0], ["As", "2b", 0.75, 0.25, 0.5], ["As", "2c", 0.25, 0.25, 0.8461]], "relaxed_in": "r²SCAN", "starting_structure": "a guess, made by putting other elements into another crystal's structure, and relaxing or resizing it with learned potentials"}, "values": {"mean_charges_e": {"La": 1.59, "Co": -0.08, "Pd": -0.34, "As": -0.58}, "mean_basin_volumes_Å3": {"La": 20.3, "Co": 12.7, "Pd": 18.2, "As": 19.1}}, "ground_state": {"method": "r²SCAN", "program": "our DFT code", "energy_above_hull_meV_per_atom": 0, "magnetic_order": "none"}, "run_times": {"this_property": ["Our DFT code, r²SCAN single point with Bader charges (10 atoms, 486 k-points): 30 s on 4 vCPUs (AMD EPYC)."]}}